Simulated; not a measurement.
{"formula": "Fr2KGa9", "space_group": "I-4m2", "property": "effective masses", "method": {"name": "r²SCAN without spin–orbit coupling or phonons, as the bare bands' conductivity masses, averaged over each edge's carriers at 300 K", "program": "The DFT code and BoltzTraP2 26.3.1", "known_error": "In our tests against HSE06 with spin–orbit coupling, r²SCAN's mean masses were 8% off for the electrons of 12 semiconductors and 13% off for the holes of nine, which were mostly too light."}, "notes": ["A carrier's mass is the harmonic mean over directions.", "The distance to the next band is the least at one k-point, among the states within 0.1 eV of the edge.", "Coordinates of k are in the reciprocal axes of the conventional cell.", "The remaining notes are on the crystal's structure and ground state.", "Nearly all the compounds of Fr from which the hull is built are copies of like elements' compounds, so a missing competing phase is likelier than usual."], "caution": "The crystal's structure or ground state is in some doubt; see the notes after the results.", "structure": {"cell": {"a": 6.422, "c": 15.047}, "sites": [["Fr", "4e", 0, 0, 0.1248], ["K", "2c", 0, 0.5, 0.25], ["Ga", "2d", 0, 0.5, 0.75], ["Ga", "8i", 0.1917, 0, 0.3604], ["Ga", "8i", 0.2914, 0, 0.5262]], "relaxed_in": "r²SCAN", "starting_structure": "a guess, made by putting other elements into another crystal's structure, with its cell estimated from like compounds, by learned potentials and a fit to DFT's volumes"}, "values": {"electron_mass_mₑ": 0.19, "electron_masses_by_direction_mₑ": {"in the ab plane": 0.14, "along c": 0.56}, "electron_density_of_states_mass_mₑ": 0.5, "effective_density_of_conduction_states_at_300_K_per_cm3": 8.9e+18, "conduction_bottom_at": "near k = (0.38, 0.38, 1)", "distance_to_the_next_conduction_band_eV": 0.51, "hole_mass_mₑ": 0.25, "hole_masses_by_direction_mₑ": {"in the ab plane": 0.18, "along c": 0.94}, "hole_density_of_states_mass_mₑ": 1.4, "effective_density_of_valence_states_at_300_K_per_cm3": 4e+19, "valence_top_at": "near k = (0.36, 0.36, 0)", "distance_to_the_next_valence_band_eV": 0.47}, "ground_state": {"method": "r²SCAN", "program": "dft", "energy_above_hull_meV_per_atom": 0, "magnetic_order": "none"}, "notes_on_the_results": {"notes": ["The remaining notes are on the crystal's structure and ground state.", "In r²SCAN, a gap as narrow as this crystal's is often half the real one, or less."]}, "run_times": {"this_property": ["r²SCAN single point with band energies, 2 runs (12 atoms, 75 k-points): 11 s (bands at 1 k-point) and 22 s (bands at 27 k-points) on 4 vCPUs (AMD EPYC).", "r²SCAN single point with band energies, 5 runs (12 atoms, 75 k-points): from 22 s (bands at 160 k-points) to 2.2 min (bands at 320 k-points) on 16 vCPUs, summing to 6.8 min.", "BoltzTraP2, band interpolation and Boltzmann transport (12 atoms, 4 bands, 661 irreducible k-points): 13 s on 4 vCPUs (Intel Xeon).", "Together these used 1.9 vCPU-hours."]}}